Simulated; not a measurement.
{"material": "Pm-3m NdZn(110) on P4₂/mnm ZnF₂(100)", "family": "metals on semiconductors and insulators", "design": {"substrate": "ZnF2", "film": "NdZn", "fit": 1}, "method": "One abrupt interface between two stoichiometric slabs in vacuum, at 0 K, with the film strained to the substrate. Indices are on the axes of each space group's standard setting. Each crystal was relaxed beforehand in r²SCAN+rVV10 in VASP. The learned potential PET-MAD ranked its faces and endings, and with D3 chose the arrangement, and but for magnetic metals and some other magnets set the film's thinning and inner displacements and each slab's far face, which DFT holds as they are. r²SCAN+rVV10 in our DFT code (PAW, 480 eV, dipole correction) relaxed up to 6 Å on each side of the interface, and the same atoms of each slab alone, for up to three pairs of endings. The values are those of the pair with the highest work of separation less the cost of its two cuts, which is the potential's less what the bare slabs gain in DFT. Band edges are those of the unstrained bulk crystals in HSE06, plus any spin–orbit shift from r²SCAN in VASP, lined up by the atoms' potentials in each slab's middle, and followed to the interface along any field there.", "check_against_measurements": {"summary": "The barriers were compared with published measurements on 249 pairs, whatever face was measured and with a pair's two barriers related by its measured gap, and were 0.45 eV off for electrons and 0.53 for holes (root mean square), with the largest misses on wide gaps. Their differences between two substrates under one metal beat predicting none, though for electrons only narrowly without the gaps of over 5 eV, but those between two metals on one substrate didn't: they were 0.44 eV off against 0.38, though 70% of those measured at 0.2 eV or more had the right sign. The works were compared with those of 62 pairs, mostly from liquid drops on ceramics or glass and then raised by 28% (the median by which the solid metals' calculated surface energies exceed their liquids' measured surface tensions), and were 0.76 J/m² too high on average, most of all on nitrides, SiC and diamond, and their differences were worse than predicting none (1.04 against 0.54 J/m²). The dipole is unchecked. Where two metals' barriers were calculated to differ by 0.65 eV or more, the measured difference was typically a third of that, so a ranking of metals is the calculation's, and may not hold in real contacts. The 25 electron barriers that were calculated at 0.6 eV or less, with 1.5 eV or more for holes, were 0.5 eV too low on average. About a fifth of the library was added after this comparison: most of its magnets, ordered alloys and semimetals, every crystal of over 24 atoms, and those with Pr, Nd or a noble gas. Eleven electron barriers with those metals, seven of them Cr's, were then 0.77 eV off, or 0.43 without Cr on BN, which was 2.2 eV too low. Three more were stopped unfinished.", "properties": {"electron barrier": {"bar": "missed, with an error in a change of substrate of 0.63 eV, against a bar of 0.40 and 1.31 for predicting no change", "least_change_taken_as_resolved": "0.65 eV"}, "hole barrier": {"bar": "missed, with an error in a change of substrate of 0.80 eV, against a bar of 0.40 and 1.71 for predicting no change", "least_change_taken_as_resolved": "0.8 eV"}}, "failed": {"a barrier's change between two metals on one substrate": "an error of 0.44 eV, against a bar of 0.40 and 0.38 for predicting no change", "work of separation": "an error in a change of 1.04 J/m², against a bar of 0.45 and 0.54 for predicting no change"}}, "known_limit": "Against measurements of liquid metals on crystals with a gap, this method's works of separation did worse than predicting no change. They are those of ideal, clean faces, and can be many times the measured ones, above all on diamond, SiC and nitrides.", "warnings": ["The 4f electrons of Nd are held in the core, as for a trivalent atom, by pslibrary's PAW files with an added f projector that was set by agreement with VASP.", "Nothing tests how far the two crystals would react in time, or whether this interface could be grown. Other faces, endings or oxygen contents can give very different values."], "caution": "Some of these results are doubtful; see the notes after them.", "substrate": {"formula": "ZnF2", "space_group": "P4_2/mnm", "lattice_lengths_A": [4.683, 4.683, 3.132], "face": "(100)", "cells_in_the_ending": 1, "outer_planes_before_relaxing": "F, Zn at 0.9 Å, F at 1.8 Å, F at 2.3 Å", "on_the_relaxed_bare_face": "each element's outermost atom lies at a depth of 0.0 Å for F and 1.0 Å for Zn", "hse06_gap_eV": 6.15, "r2scan_rvv10_gap_without_spin_orbit_coupling_eV": 4.2, "spin_orbit_coupling_included": true, "bare_ionisation_energy_eV": 10.45, "bare_electron_affinity_eV": 4.29}, "film": {"formula": "NdZn", "space_group": "Pm-3m", "lattice_lengths_A": [3.652, 3.652, 3.652], "face": "(110)", "cells_in_the_ending": 1, "outer_planes_before_relaxing": "NdZn, NdZn at 2.6 Å", "on_the_relaxed_bare_face": "each element's outermost atom lies at a depth of 0.0 Å for Nd and 0.1 Å for Zn", "note": "The lattice lengths are the unstrained crystal's, and the bare levels the strained film's.", "bare_work_function_eV": 3.34}, "fit": "3 cells of NdZn(110) on 4 of ZnF₂(100), with [1-11] along [001], in 58.7 Å² and 126 atoms; the film is strained by +4.7% and −1.0% in the plane and −2.0% along its normal", "values": {"electron_barrier_eV": 0.43, "hole_barrier_eV": 5.73, "work_of_separation_J_per_m2": 1.73, "shortest_distance_across_A": 2.26, "interface_dipole_eV": -1.38}, "standard_errors": {"electron_barrier_eV": 0.2, "hole_barrier_eV": 0.2, "interface_dipole_eV": 0.2}, "definitions": {"electron_barrier_eV": "The substrate's conduction edge less the Fermi level.", "hole_barrier_eV": "The Fermi level less the substrate's valence edge.", "work_of_separation_J_per_m2": "The energy to part the interface into two relaxed slabs, with the film still strained.", "shortest_distance_across_A": "The shortest distance between an atom of the substrate and one of the film.", "interface_dipole_eV": "How far joining raises the film's levels against the substrate's, from where a common vacuum level puts them.", "standard_errors": "Rough allowances for tied endings, a field in a slab, charge in r²SCAN's bands or a semimetal's gap on the k-mesh. They aren't statistical, and leave out the method's own error."}, "search": ["the learned potential PET-MAD, with D3's dispersion, relaxed 32 placings, and has a work of separation of 1.96 J/m² for this one", "ZnF₂ ends, before relaxing and in one cell of its face, in F, Zn at 0.9 Å, F at 1.8 Å, F at 2.3 Å", "NdZn ends, before relaxing and in one cell of its face, in NdZn, NdZn at 2.6 Å", "the potential has no spin, and was given La in place of Nd"], "other_endings": [], "bonding": "shortest distance across 2.26 Å (Nd–F, the film's atom first); contacts within 1.17 times their covalent radii and 0.7 Å of both atoms' shortest: Nd–F 11.9 per nm² at 2.26–2.47 Å, Zn–Zn 3.4 per nm² at 2.42–2.60 Å", "structure": {"cell_A": [[6.264, 0.0, 0.0], [0.0, 9.366, 0.0], [0.0, 0.0, 44.8]], "symbols": "F Zn F F Zn F F Zn F F Zn F F Zn F F Zn F F Zn F F Zn F F Zn F F Zn F F Zn F F Zn F F Zn F F Zn F F Zn F F Zn F F Zn F F Zn F F Zn F F Zn F F Zn F F Zn F F Zn F F Zn F F Zn F F Zn F F Zn F F Zn F F Zn F F Zn F F Zn F F Zn F Nd Zn Nd Zn Nd Zn Nd Zn Nd Zn Nd Zn Nd Zn Nd Zn Nd Zn Nd Zn Nd Zn Nd Zn Nd Zn Nd Zn Nd Zn", "substrate_atoms": 96, "positions_from_the_learned_potential_A": [[6.26, 1.72, 6.85], [1.56, 2.31, 7.82], [6.26, 3.37, 8.7], [1.57, 0.97, 9.31], [0.0, 0.01, 10.19], [1.57, 3.75, 11.1], [6.26, 1.41, 11.63], [1.57, 2.34, 12.54], [0.0, 3.26, 13.46], [1.57, 0.92, 13.96], [0.0, 0.0, 14.88], [1.57, 3.76, 15.8], [0.0, 1.42, 16.3], [1.57, 2.34, 17.22], [0.0, 3.26, 18.14], [1.57, 0.92, 18.64], [0.0, 0.0, 19.56], [1.56, 3.76, 20.49], [6.25, 1.12, 21.3], [1.64, 2.42, 21.88], [0.09, 3.06, 22.89], [1.88, 1.0, 23.34], [0.04, 0.4, 23.34], [6.11, 2.6, 25.7], [6.26, 6.41, 6.85], [1.56, 6.99, 7.82], [6.26, 8.05, 8.7], [1.57, 5.66, 9.31], [0.0, 4.69, 10.19], [1.57, 8.43, 11.1], [6.26, 6.09, 11.63], [1.57, 7.02, 12.54], [0.0, 7.95, 13.46], [1.57, 5.61, 13.96], [0.0, 4.68, 14.88], [1.57, 8.44, 15.8], [0.0, 6.1, 16.3], [1.57, 7.02, 17.22], [0.0, 7.95, 18.14], [1.57, 5.61, 18.64], [0.0, 4.68, 19.56], [1.59, 8.45, 20.54], [6.23, 6.11, 21.01], [1.52, 7.01, 21.87], [6.21, 7.92, 22.82], [1.26, 5.69, 23.49], [0.0, 6.1, 25.13], [0.55, 9.08, 25.16], [3.13, 1.72, 6.85], [4.7, 2.31, 7.82], [3.13, 3.37, 8.7], [4.7, 0.97, 9.31], [3.13, 0.01, 10.19], [4.7, 3.75, 11.1], [3.13, 1.41, 11.63], [4.7, 2.34, 12.54], [3.13, 3.26, 13.46], [4.7, 0.92, 13.96], [3.13, 0.0, 14.88], [4.7, 3.76, 15.8], [3.13, 1.42, 16.3], [4.7, 2.34, 17.22], [3.13, 3.26, 18.14], [4.7, 0.92, 18.64], [3.13, 0.0, 19.56], [4.72, 3.77, 20.55], [3.21, 1.47, 21.05], [4.7, 2.44, 22.03], [3.14, 3.4, 22.94], [4.61, 1.15, 23.72], [2.5, 1.15, 25.26], [2.93, 4.91, 25.59], [3.13, 6.41, 6.85], [4.7, 6.99, 7.82], [3.13, 8.05, 8.7], [4.7, 5.66, 9.31], [3.13, 4.69, 10.19], [4.7, 8.43, 11.1], [3.13, 6.09, 11.63], [4.7, 7.02, 12.54], [3.13, 7.95, 13.46], [4.7, 5.61, 13.96], [3.13, 4.68, 14.88], [4.7, 8.44, 15.8], [3.13, 6.1, 16.3], [4.7, 7.02, 17.22], [3.13, 7.95, 18.14], [4.7, 5.61, 18.64], [3.13, 4.68, 19.56], [4.66, 8.43, 20.53], [3.11, 5.84, 21.24], [4.66, 7.02, 21.89], [3.07, 7.54, 23.01], [4.91, 5.73, 23.6], [3.09, 5.21, 23.59], [4.15, 8.33, 25.54], [5.36, 0.74, 37.95], [2.23, 0.73, 37.73], [1.17, 8.54, 35.2], [0.13, 2.31, 35.45], [5.34, 0.75, 32.65], [2.21, 0.75, 32.65], [1.04, 8.48, 29.99], [0.23, 2.29, 29.67], [5.3, 0.68, 26.67], [2.3, 0.76, 27.79], [1.19, 3.86, 37.95], [4.32, 3.86, 37.73], [3.26, 2.3, 35.2], [2.22, 5.43, 35.45], [1.17, 3.87, 32.65], [4.3, 3.87, 32.65], [3.43, 2.15, 30.2], [2.28, 5.3, 29.72], [1.36, 3.68, 27.08], [4.51, 3.9, 28.0], [3.28, 6.98, 37.95], [0.14, 6.98, 37.73], [5.34, 5.42, 35.2], [4.3, 8.55, 35.45], [3.25, 6.99, 32.65], [0.12, 6.99, 32.65], [5.38, 5.48, 30.25], [4.18, 8.49, 29.55], [3.19, 6.86, 27.01], [0.03, 6.48, 27.61]], "relaxed_positions_A": [[6.26, 1.72, 6.85], [1.56, 2.31, 7.82], [6.26, 3.37, 8.7], [1.57, 0.97, 9.31], [0.0, 0.01, 10.19], [1.57, 3.75, 11.1], [6.26, 1.41, 11.63], [1.57, 2.34, 12.54], [0.0, 3.26, 13.46], [1.57, 0.92, 13.96], [0.0, 0.0, 14.88], [1.57, 3.76, 15.8], [0.0, 1.42, 16.3], [1.57, 2.34, 17.22], [0.0, 3.26, 18.14], [1.57, 0.92, 18.64], [0.0, 0.0, 19.56], [1.56, 3.75, 20.47], [6.26, 1.3, 21.04], [1.55, 2.36, 21.9], [-0.0, 3.05, 22.91], [1.75, 0.96, 23.37], [0.0, 0.3, 23.81], [6.24, 1.37, 25.62], [6.26, 6.41, 6.85], [1.56, 6.99, 7.82], [6.26, 8.05, 8.7], [1.57, 5.66, 9.31], [0.0, 4.69, 10.19], [1.57, 8.43, 11.1], [6.26, 6.09, 11.63], [1.57, 7.02, 12.54], [0.0, 7.95, 13.46], [1.57, 5.61, 13.96], [0.0, 4.68, 14.88], [1.57, 8.44, 15.8], [0.0, 6.1, 16.3], [1.57, 7.02, 17.22], [0.0, 7.95, 18.14], [1.57, 5.61, 18.64], [0.0, 4.68, 19.56], [1.6, 8.39, 20.41], [6.27, 6.08, 21.01], [1.58, 7.08, 21.9], [6.26, 8.15, 22.53], [1.47, 5.78, 23.48], [0.15, 5.91, 25.14], [0.36, 8.16, 25.04], [3.13, 1.72, 6.85], [4.7, 2.31, 7.82], [3.13, 3.37, 8.7], [4.7, 0.97, 9.31], [3.13, 0.01, 10.19], [4.7, 3.75, 11.1], [3.13, 1.41, 11.63], [4.7, 2.34, 12.54], [3.13, 3.26, 13.46], [4.7, 0.92, 13.96], [3.13, 0.0, 14.88], [4.7, 3.76, 15.8], [3.13, 1.42, 16.3], [4.7, 2.34, 17.22], [3.13, 3.26, 18.14], [4.7, 0.92, 18.64], [3.13, 0.0, 19.56], [4.71, 3.74, 20.48], [3.13, 1.45, 20.98], [4.71, 2.33, 21.92], [3.14, 3.33, 22.8], [4.51, 0.92, 23.4], [3.02, 0.2, 24.88], [2.9, 4.21, 25.54], [3.13, 6.41, 6.85], [4.7, 6.99, 7.82], [3.13, 8.05, 8.7], [4.7, 5.66, 9.31], [3.13, 4.69, 10.19], [4.7, 8.43, 11.1], [3.13, 6.09, 11.63], [4.7, 7.02, 12.54], [3.13, 7.95, 13.46], [4.7, 5.61, 13.96], [3.13, 4.68, 14.88], [4.7, 8.44, 15.8], [3.13, 6.1, 16.3], [4.7, 7.02, 17.22], [3.13, 7.95, 18.14], [4.7, 5.61, 18.64], [3.13, 4.68, 19.56], [4.66, 8.38, 20.41], [3.14, 5.93, 21.16], [4.7, 7.07, 21.91], [3.13, 7.83, 22.9], [4.91, 5.76, 23.51], [3.19, 4.99, 23.75], [4.28, 7.27, 25.73], [5.56, -0.37, 37.68], [2.43, -0.38, 37.45], [1.36, 7.43, 34.93], [0.32, 1.2, 35.17], [5.54, -0.36, 32.37], [2.4, -0.36, 32.37], [1.37, 7.5, 29.81], [0.3, 1.29, 29.57], [5.53, -0.47, 27.0], [2.48, -0.18, 27.39], [1.38, 2.75, 37.68], [4.51, 2.74, 37.45], [3.45, 1.19, 34.93], [2.41, 4.32, 35.17], [1.36, 2.76, 32.37], [4.49, 2.76, 32.37], [3.44, 1.16, 29.89], [2.44, 4.16, 29.7], [1.42, 2.74, 26.87], [4.56, 2.73, 27.75], [3.47, 5.87, 37.68], [0.34, 5.87, 37.45], [5.54, 4.31, 34.93], [4.5, 7.44, 35.17], [3.45, 5.88, 32.37], [0.32, 5.88, 32.37], [5.62, 4.31, 29.95], [4.53, 7.44, 29.77], [3.46, 5.82, 27.27], [0.33, 5.64, 27.54]], "largest_force_eV_per_A": 0.074}, "notes_on_the_results": {"warnings": ["The Fermi level has reached r²SCAN's own conduction band, whose carriers hold it back, so the barriers are less sure. The edges are read just behind the relaxed atoms.", "The joined cell has rearranged, moving an atom of F in ZnF₂ by 2.9 Å, and another search could end elsewhere.", "The crystals have begun to react or mix, and the values include that. These atoms have lost at least half of their shortest bonds to their own crystal, and are bonded to the other: 3 F of ZnF₂ (from Zn to Nd) and 1 Zn of ZnF₂ (from F to Zn)."]}, "run_times": ["structure search with the learned potential PET-MAD and D3 (126 atoms): 320 s on 16 vCPUs (AMD EPYC).", "r²SCAN+rVV10 potentials and edges of a bulk crystal in our DFT code (6 atoms): 5 s on 16 vCPUs (AMD EPYC).", "HSE06 band edges of a bulk crystal in our DFT code (6 atoms): 7 s on 16 vCPUs (AMD EPYC).", "r²SCAN+rVV10 relaxation of a slab in our DFT code, 4 runs (30 to 126 atoms): 36 to 1,392 s each on 16 vCPUs (Intel Xeon).", "r²SCAN+rVV10 single point of a slab in our DFT code, 3 runs (30 to 126 atoms): 58 to 538 s each on 16 vCPUs (Intel Xeon)."]}